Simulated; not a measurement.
{"material": "amorphous Si₅₇Al₄₃ oxynitride with 33% N", "family": "silicate, aluminate and oxynitride glasses", "design": {"Al": 43, "Mg": 0, "Sr": 0, "La": 0, "Y": 0, "Sc": 0, "Ta": 0, "Ti": 0, "nitrogen": 33}, "nominal_atomic_percent": {"Si": 22.51, "Al": 16.98, "O": 40.54, "N": 19.97}, "method": "One small cell of this glass, which a learned potential quenched from the melt. r²SCAN in the DFT code relaxed the atoms without spin, in a cell whose volume the potential had set, and HSE06 was run on the result. A gap lies between a cell's highest filled and lowest empty levels at Γ, so tail and defect states count. The formation energy is from the elements' crystals and O₂ and N₂ molecules, with no correction. The quench is many orders of magnitude faster than any real melt's, and the glass has no hydrogen or pores, so a deposited film may be denser or lighter. This composition may crystallise, unmix or lose nitrogen when it is really melted.", "check_against_measurements": "None of these values has been checked against measurements.", "atoms_in_the_cell": {"Al": 14, "N": 16, "O": 33, "Si": 18}, "shows_crystalline_order": false, "formation_energy_ev_per_atom": -2.293, "r2scan_gap_ev": 3.417, "hse06_gap_ev": 4.337, "relaxation": {"converged": true, "steps": 4, "energy_change_ev": -0.073, "largest_force_left_ev_per_angstrom": 0.046}, "structure_from_the_learned_potential": {"cubic_cell_side_angstrom": 9.931, "positions_angstrom": {"Al": [[4.109, 9.169, 7.589], [4.781, 7.38, 5.08], [2.764, 6.493, 8.571], [8.828, 6.884, 2.86], [8.239, 0.033, 2.034], [0.991, 3.015, 7.251], [5.955, 7.803, 2.303], [6.847, 8.895, 9.298], [7.147, 5.193, 4.205], [2.761, 0.534, 2.773], [7.173, 2.787, 6.656], [5.862, 3.701, 1.458], [1.878, 2.369, 9.921], [6.902, 6.322, 7.093]], "N": [[8.02, 2.519, 8.339], [0.337, 4.534, 6.329], [1.334, 6.725, 7.535], [1.673, 9.865, 4.114], [5.984, 1.554, 5.713], [4.293, 5.409, 8.454], [1.936, 4.383, 3.625], [9.474, 5.041, 8.983], [2.054, 6.512, 0.367], [0.352, 8.777, 6.006], [9.171, 8.681, 3.096], [8.578, 6.976, 7.035], [3.567, 1.482, 4.277], [8.397, 9.546, 8.347], [4.862, 7.057, 0.955], [6.622, 4.765, 0.094]], "O": [[3.294, 1.352, 9.83], [1.254, 1.954, 5.93], [3.95, 3.364, 6.396], [1.342, 6.662, 4.783], [6.339, 7.192, 8.646], [7.116, 3.859, 2.768], [9.644, 3.027, 3.156], [2.37, 3.467, 8.425], [5.039, 2.724, 8.533], [7.743, 1.223, 3.256], [6.995, 8.884, 1.212], [3.292, 7.753, 6.134], [1.099, 3.937, 0.95], [7.809, 9.394, 5.691], [6.175, 6.209, 5.484], [9.568, 6.113, 1.544], [5.692, 1.993, 0.99], [1.859, 1.915, 1.914], [5.64, 8.766, 4.019], [8.871, 0.949, 0.68], [4.883, 3.887, 4.253], [3.068, 0.353, 6.767], [7.134, 4.576, 7.405], [3.107, 9.045, 1.702], [5.465, 8.763, 6.458], [7.064, 6.586, 2.978], [4.24, 4.319, 1.903], [9.078, 5.583, 4.124], [4.083, 6.329, 3.808], [3.42, 8.169, 8.934], [0.555, 1.832, 8.754], [7.736, 3.45, 5.036], [5.396, 0.057, 8.919]], "Si": [[8.907, 1.183, 9.004], [4.614, 2.492, 5.124], [1.18, 3.305, 2.526], [3.738, 4.788, 3.389], [2.366, 0.906, 5.394], [0.232, 9.128, 4.342], [3.276, 7.746, 0.722], [0.623, 5.545, 0.447], [1.641, 7.566, 6.121], [9.823, 5.835, 7.449], [5.491, 6.029, 9.618], [4.872, 1.501, 9.628], [3.954, 3.8, 7.953], [7.854, 4.19, 8.916], [6.241, 9.78, 5.379], [0.684, 5.148, 4.745], [8.079, 2.754, 3.543], [8.769, 8.679, 6.876]]}}, "structure_relaxed_by_dft": {"cubic_cell_side_angstrom": 9.931, "positions_angstrom": {"Al": [[4.09, 9.17, 7.588], [4.77, 7.376, 5.086], [2.76, 6.495, 8.569], [8.826, 6.883, 2.862], [8.263, 0.027, 2.043], [1.001, 3.01, 7.234], [5.952, 7.807, 2.3], [6.85, 8.903, 9.303], [7.151, 5.195, 4.194], [2.763, 0.549, 2.76], [7.167, 2.79, 6.67], [5.863, 3.686, 1.454], [1.866, 2.374, 9.912], [6.906, 6.342, 7.083]], "N": [[7.993, 2.515, 8.364], [0.343, 4.527, 6.329], [1.336, 6.716, 7.535], [1.674, 9.871, 4.094], [5.97, 1.545, 5.727], [4.288, 5.41, 8.47], [1.948, 4.378, 3.623], [9.471, 5.06, 8.987], [2.052, 6.51, 0.364], [0.369, 8.781, 6.003], [9.177, 8.674, 3.091], [8.586, 6.972, 7.012], [3.559, 1.496, 4.272], [8.401, 9.55, 8.347], [4.86, 7.067, 0.955], [6.621, 4.751, 0.099]], "O": [[3.288, 1.358, 9.842], [1.243, 1.94, 5.921], [3.941, 3.372, 6.391], [1.333, 6.653, 4.793], [6.361, 7.182, 8.662], [7.12, 3.856, 2.769], [9.645, 3.031, 3.148], [2.37, 3.474, 8.419], [5.026, 2.729, 8.54], [7.758, 1.227, 3.257], [7.001, 8.893, 1.222], [3.285, 7.757, 6.129], [1.09, 3.94, 0.942], [7.804, 9.381, 5.693], [6.175, 6.203, 5.483], [9.556, 6.115, 1.543], [5.696, 1.981, 0.988], [1.845, 1.921, 1.908], [5.637, 8.761, 4.032], [8.855, 0.973, 0.688], [4.898, 3.879, 4.248], [3.074, 0.361, 6.762], [7.146, 4.592, 7.407], [3.121, 9.043, 1.708], [5.458, 8.743, 6.468], [7.058, 6.583, 2.97], [4.251, 4.322, 1.906], [9.075, 5.588, 4.128], [4.084, 6.324, 3.808], [3.414, 8.167, 8.935], [0.54, 1.836, 8.744], [7.753, 3.444, 5.042], [5.394, 0.066, 8.922]], "Si": [[8.908, 1.182, 9.01], [4.612, 2.493, 5.124], [1.179, 3.313, 2.516], [3.747, 4.786, 3.387], [2.364, 0.903, 5.391], [0.259, 9.104, 4.323], [3.269, 7.756, 0.72], [0.616, 5.557, 0.451], [1.644, 7.553, 6.129], [9.825, 5.828, 7.446], [5.493, 6.019, 9.627], [4.866, 1.506, 9.622], [3.954, 3.8, 7.956], [7.855, 4.199, 8.916], [6.239, 9.765, 5.396], [0.687, 5.137, 4.746], [8.083, 2.759, 3.543], [8.789, 8.675, 6.872]]}}, "run_times": ["a learned potential's quench at 7 K/ps in LAMMPS, 4 melts to a run, 4 runs (400 atoms): 4,611 to 5,415 s each on 4 vCPUs (AMD EPYC).", "a learned potential's quench of 6 small cells in LAMMPS (81 atoms): 359 s on 4 vCPUs (AMD EPYC).", "r²SCAN relaxation, 6 runs (81 atoms): 28 to 59 s each on 16 vCPUs (AMD EPYC, Intel Xeon).", "r²SCAN single point, 6 runs (81 atoms): 6 to 12 s each on 16 vCPUs (AMD EPYC, Intel Xeon).", "HSE06 single point, 6 runs (81 atoms): 13 to 23 s each on 16 vCPUs (AMD EPYC, Intel Xeon)."]}